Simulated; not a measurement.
{"title": "Ar dissolved in Co, between its sites and at its vacancies", "series": ["Ar in elemental metals, at vacancies", "Ar in elemental metals, between the sites", "Light impurities in Co, at vacancies", "Light impurities in Co, between the sites"], "method": "Plane-wave PAW DFT in VASP 6.6.1, in a neutral periodic cell of the ideal crystal, of fixed size, with no spin–orbit coupling. The crystal is treated as wholly ferromagnetic, even above its Curie point, and RPBE leads since r²SCAN overstates such metals' magnetism. No other magnetic order was tried. The learned potentials PET-OMat-S 1.0 and PET-MAD-S 1.6 proposed structures and shaped the optimiser's steps, and give none of the values. RPBE relaxed them with quicker settings: a coarse 3×3×2 k-mesh, a smearing of 0.2 eV, a cutoff of 400 eV, and softer PAW datasets, some with fewer semicore shells. Those also gave the guest's force constants, by central differences with the host held still. Its final energies are single points at 500 eV, with the recommended or harder datasets, on a 6×6×5 mesh in the coarse mesh's density (Harris's energy), extrapolated from a smearing of 0.1 eV to none. For those each structure was given any symmetry that it had within 0.1 Å, and stretched to those datasets' lattice, which was relaxed at 800 eV. r²SCAN and PBEsol gave single points at those structures on the coarse mesh, stretched to each one's own lattice, and take RPBE's correction for the mesh and its force constants. Each relaxed its own gases and elements.", "search": "Each potential relaxed the guest from starts all over the crystal and within 2.8 Å of each vacancy, and shook the lowest forms. RPBE screened the unlike low ones by single points, and relaxed the likeliest. A lower form can be missed, and the guest meets no other defect or guest. Twenty random cases were searched again, harder and from another seed but with the same potentials. They gave no lower interstitial, and one trap that was 0.04 eV lower. ", "definitions": "A solution energy is that of putting one guest atom in the crystal, in the lowest form found, and is positive where that costs energy. It's static unless it has the zero-point energies, of the guest and the gas alone. At a vacancy the guest may take the empty site or lie beside it, and the removed atom joins the host. A binding energy is that gained when an interstitial guest meets a vacancy that is already there. A solubility is the guests per host atom in equilibrium with 1 bar of each named gas, for an ideal gas and guests that don't meet. Above about −2 it only says how far the guest's activity must fall for the solution to be dilute, and any compound that the guest forms with the host would cap it. Values at a temperature count the guest's own harmonic vibrations and its equivalent places, but not the host's vibrations, expansion, melting or changes of phase, which can be worth a decade or two. A relaxation volume is the defect's swelling of the crystal at a fixed shape: the rise in the cell's pressure times its volume, over the bulk modulus for an even scaling of the perfect crystal. A free crystal's can differ much where the crystal is anisotropic or its atoms shift under pressure, and a small one even in sign. The strain energy is roughly what the even swelling would release, and hasn't been taken off.", "known_errors": "We found no sound measurement for this sort of guest and host, so these values are unchecked. In tests, a still finer mesh moved solution and binding energies by up to 0.07 eV (6%) in eight cases, harder datasets at 600 eV by up to 0.04 eV (1%) in six, and a self-consistent density moved five solution energies by up to 0.03 eV (1%). Seventeen metals' vacancies were within 3% of a second program's. The fine mesh's own correction can be 0.6 eV (20 to 60%), so the other methods, which borrow it, aren't wholly independent. The cell's size wasn't tested. Relaxation volumes come from the coarse mesh, and were up to 12% off for five interstitials, and probably about 20% for copper's vacancy, though one doubtful test gave 50%.", "doubts": ["Some of these results are doubtful; see the notes after them."], "host": {"name": "Co", "structure": "hexagonal close-packed", "space_group": "P6_3/mmc (194)", "RPBE lattice constants, Å": [2.516, 2.516, 4.067], "RPBE bulk modulus, under a uniform stretch with no relaxation, GPa": 189, "supercell": "96 sites, about 10 Å or more from their images", "moment, μB per atom": {"RPBE": 1.67, "r²SCAN": 1.8, "PBEsol": 1.56}}, "forms": {"as an interstitial": {"solution energy, eV": {"from Ar gas": {"static": {"RPBE": 11.29, "r²SCAN": 11.07, "PBEsol": 11.37}, "with zero-point energies": {"RPBE": 11.34, "r²SCAN": 11.13, "PBEsol": 11.43}}}, "agreement": "RPBE, r²SCAN and PBEsol put the static solution energy from Ar gas from 11.07 to 11.37 eV, a spread of 3% of RPBE's value.", "log₁₀ of the solubility in this form": {"under Ar": {"100 °C": {"RPBE": -159.7, "r²SCAN": -156.8, "PBEsol": -160.9}, "400 °C": {"RPBE": -91.6, "r²SCAN": -90.0, "PBEsol": -92.2}, "800 °C": {"RPBE": -60.0, "r²SCAN": -59.0, "PBEsol": -60.4}}}, "RPBE's lowest form": {"form": "The guest lies 1.53 Å from the nearest site, which is one of Co.", "guest's nearest atoms' distances, Å": {"Co": [2.09, 2.09, 2.09, 2.1, 2.64]}, "guest's Bader charge, e": -0.28, "guest's Bader volume, Å³": 12.1, "guest's moment, μB": 0.08, "change in the cell's moment, μB": -0.4, "quanta of the guest's vibrations, meV": [38, 39, 39], "relaxation volume, Å³": 28.3, "strain energy of the fixed cell, eV": 0.44, "atoms around the guest (x y z from it, Å)": "Co 1.69 -0.98 0.75; Co -1.69 -0.98 0.75; Co 0.00 1.95 0.75; Co 0.00 0.00 -2.10; Co 0.00 0.00 2.64; Co 2.54 -0.01 -1.56; Co -2.54 -0.01 -1.56; Co -1.26 2.20 -1.56; Co 1.26 2.20 -1.56; Co 1.27 -2.19 -1.56; Co -1.27 -2.19 -1.56; Co 2.55 1.47 0.50; Co -2.55 1.47 0.50; Co 0.00 -2.94 0.50"}}, "at a vacancy": {"lone vacancy's formation energy, eV": {"RPBE": 1.8, "r²SCAN": 1.81, "PBEsol": 2.15}, "solution energy, with the making of the vacancy, eV": {"from Ar gas": {"static": {"RPBE": 7.96, "r²SCAN": 7.97, "PBEsol": 7.75}, "with zero-point energies": {"RPBE": 7.99, "r²SCAN": 8.0, "PBEsol": 7.77}}}, "binding energy, eV": {"static": {"RPBE": 5.12, "r²SCAN": 4.91, "PBEsol": 5.78}, "with zero-point energies": {"RPBE": 5.15, "r²SCAN": 4.94, "PBEsol": 5.81}}, "agreement": "RPBE, r²SCAN and PBEsol put the static binding energy from 4.91 to 5.78 eV, a spread of 17% of RPBE's value.", "log₁₀ of the vacancies per host atom that would trap half of the guests": {"100 °C": {"RPBE": -69.9, "r²SCAN": -67.0, "PBEsol": -78.8}, "400 °C": {"RPBE": -39.0, "r²SCAN": -37.5, "PBEsol": -43.9}, "800 °C": {"RPBE": -24.7, "r²SCAN": -23.7, "PBEsol": -27.8}}, "log₁₀ of the solubility in this form, with vacancies in equilibrium": {"under Ar": {"100 °C": {"RPBE": -114.0, "r²SCAN": -114.1, "PBEsol": -111.2}, "400 °C": {"RPBE": -66.0, "r²SCAN": -66.0, "PBEsol": -64.4}, "800 °C": {"RPBE": -43.7, "r²SCAN": -43.7, "PBEsol": -42.7}}}, "in RPBE": {"form": "The guest is on a site of Co, 0.0 Å from its centre.", "guest's nearest atoms' distances, Å": {"Co": [2.63, 2.63, 2.63, 2.63, 2.63, 2.63, 2.63, 2.63, 2.63, 2.63, 2.63, 2.63]}, "guest's Bader charge, e": -0.21, "guest's Bader volume, Å³": 13.7, "guest's moment, μB": 0.08, "change in the cell's moment, μB": -1.7, "quanta of the guest's vibrations, meV": [18, 18, 19], "relaxation volume, Å³": 11.8, "strain energy of the fixed cell, eV": 0.08, "atoms around the guest (x y z from it, Å)": "Co 2.63 -0.01 0.00; Co -2.63 -0.01 0.00; Co -1.30 2.28 0.00; Co 1.30 2.28 0.00; Co 1.32 -2.27 0.00; Co -1.32 -2.27 0.00; Co 1.31 -0.76 2.15; Co -1.31 -0.76 2.15; Co 0.00 1.52 2.15; Co 1.31 -0.76 -2.15; Co -1.31 -0.76 -2.15; Co 0.00 1.52 -2.15"}}}, "notes_on_the_results": {"doubts": ["The fixed cell holds 0.44 eV of strain with the lowest interstitial, and in a larger one its energy would probably be lower by half of that or more."]}, "run_times": ["a perfect crystal, relaxed in r²SCAN in VASP, 2 runs (2 atoms): 189 to 415 s each on 32 vCPUs (AMD EPYC).", "a perfect crystal, relaxed in PBEsol in VASP, 2 runs (2 atoms): 140 to 154 s each on 32 vCPUs (AMD EPYC).", "a perfect crystal, relaxed in RPBE in VASP, 3 runs (2 atoms): 172 to 282 s each on 32 vCPUs (AMD EPYC).", "a reference gas, relaxed in r²SCAN in VASP, with its vibrations (1 atoms): 55 s on 16 vCPUs (AMD EPYC).", "a reference gas, relaxed in PBEsol in VASP, with its vibrations (1 atoms): 25 s on 16 vCPUs (Intel Xeon).", "a reference gas, relaxed in RPBE in VASP, with its vibrations (1 atoms): 31 s on 16 vCPUs (AMD EPYC).", "single points in RPBE in VASP, with Bader charges by critic2, and RPBE's levels on the fine mesh, 7 runs (95 to 97 atoms): 4,915 to 12,367 s each on 32 vCPUs (AMD EPYC, Intel Xeon).", "a r²SCAN single point in VASP, on the coarse mesh, 7 runs (95 to 97 atoms): 3,938 to 9,079 s each on 16 vCPUs (AMD EPYC, Intel Xeon).", "a PBEsol single point in VASP, on the coarse mesh, 7 runs (95 to 97 atoms): 3,318 to 4,482 s each on 16 vCPUs (AMD EPYC, Intel Xeon).", "a search for forms and paths with the learned potential PET-OMat-S 1.0, which only proposes structures (97 atoms): 287 s on 8 vCPUs (Intel Xeon).", "a search for forms and paths with the learned potential PET-MAD-S 1.6, which only proposes structures (97 atoms): 458 s on 8 vCPUs (Intel Xeon).", "the choice of the next runs, with any further paths from the learned potential PET-OMat-S 1.0, 12 runs: 2 to 45 s each on 4 vCPUs (AMD EPYC, Intel Xeon).", "a RPBE single point in VASP, to screen a proposed structure, 25 runs (97 atoms): 1,837 to 3,374 s each on 16 vCPUs (AMD EPYC, Intel Xeon).", "a RPBE relaxation in VASP, with the guest's force constants, 3 runs (96 to 97 atoms): 8,298 to 10,089 s each on 32 vCPUs (AMD EPYC, Intel Xeon).", "a RPBE search for a saddle in VASP, with the guest's force constants and a descent to its ends, 7 runs (97 atoms): 9,796 to 23,387 s each on 32 vCPUs (AMD EPYC).", "a RPBE search for a saddle in VASP, from an elastic band, with the guest's force constants and a descent to its ends, 2 runs (97 atoms): 21,301 to 28,733 s each on 32 vCPUs (AMD EPYC).", "a search for single sites' forms with the learned potential PET-MAD-S 1.6, which only proposes structures (95 atoms): 180 s on 4 vCPUs (AMD EPYC).", "a search for single sites' forms with the learned potential PET-OMat-S 1.0, which only proposes structures (95 atoms): 127 s on 4 vCPUs (AMD EPYC).", "a RPBE relaxation in VASP (95 atoms): 3,149 s on 32 vCPUs (AMD EPYC).", "a search for the guest's forms at a vacancy with the learned potential PET-OMat-S 1.0, which only proposes structures (96 atoms): 82 s on 8 vCPUs (AMD EPYC).", "a search for the guest's forms at a vacancy with the learned potential PET-MAD-S 1.6, which only proposes structures (96 atoms): 233 s on 8 vCPUs (AMD EPYC)."]}